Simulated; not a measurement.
{"material": "I4/mmm NbGa₃(101) on Fm-3m BaSe(100)", "family": "metals on semiconductors and insulators", "design": {"substrate": "BaSe", "film": "NbGa3", "fit": 1}, "method": "One abrupt interface between two stoichiometric slabs in vacuum, at 0 K, with the film strained to the substrate. Indices are on the axes of each space group's standard setting. Each crystal was relaxed beforehand in r²SCAN+rVV10 in VASP. The learned potential PET-MAD ranked its faces and endings, and with D3 chose the arrangement, and but for magnetic metals and some other magnets set the film's thinning and inner displacements and each slab's far face, which DFT holds as they are. r²SCAN+rVV10 in our DFT code (PAW, 480 eV, dipole correction) relaxed up to 6 Å on each side of the interface, and the same atoms of each slab alone, for up to three pairs of endings. The values are those of the pair with the highest work of separation less the cost of its two cuts, which is the potential's less what the bare slabs gain in DFT. Band edges are those of the unstrained bulk crystals in HSE06, plus any spin–orbit shift from r²SCAN in VASP, lined up by the atoms' potentials in each slab's middle, and followed to the interface along any field there.", "check_against_measurements": {"summary": "The barriers were compared with published measurements on 249 pairs, whatever face was measured and with a pair's two barriers related by its measured gap, and were 0.45 eV off for electrons and 0.53 for holes (root mean square), with the largest misses on wide gaps. Their differences between two substrates under one metal beat predicting none, though for electrons only narrowly without the gaps of over 5 eV, but those between two metals on one substrate didn't: they were 0.44 eV off against 0.38, though 70% of those measured at 0.2 eV or more had the right sign. The works were compared with those of 62 pairs, mostly from liquid drops on ceramics or glass and then raised by 28% (the median by which the solid metals' calculated surface energies exceed their liquids' measured surface tensions), and were 0.76 J/m² too high on average, most of all on nitrides, SiC and diamond, and their differences were worse than predicting none (1.04 against 0.54 J/m²). The dipole is unchecked. Where two metals' barriers were calculated to differ by 0.65 eV or more, the measured difference was typically a third of that, so a ranking of metals is the calculation's, and may not hold in real contacts. The 25 electron barriers that were calculated at 0.6 eV or less, with 1.5 eV or more for holes, were 0.5 eV too low on average. About a fifth of the library was added after this comparison: most of its magnets, ordered alloys and semimetals, every crystal of over 24 atoms, and those with Pr, Nd or a noble gas. Eleven electron barriers with those metals, seven of them Cr's, were then 0.77 eV off, or 0.43 without Cr on BN, which was 2.2 eV too low. Three more were stopped unfinished.", "properties": {"electron barrier": {"bar": "missed, with an error in a change of substrate of 0.63 eV, against a bar of 0.40 and 1.31 for predicting no change", "least_change_taken_as_resolved": "0.65 eV"}, "hole barrier": {"bar": "missed, with an error in a change of substrate of 0.80 eV, against a bar of 0.40 and 1.71 for predicting no change", "least_change_taken_as_resolved": "0.8 eV"}}, "failed": {"a barrier's change between two metals on one substrate": "an error of 0.44 eV, against a bar of 0.40 and 0.38 for predicting no change", "work of separation": "an error in a change of 1.04 J/m², against a bar of 0.45 and 0.54 for predicting no change"}}, "known_limit": "Against measurements of liquid metals on crystals with a gap, this method's works of separation did worse than predicting no change. They are those of ideal, clean faces, and can be many times the measured ones, above all on diamond, SiC and nitrides. Our DFT code often warns that a k-mesh, which is shifted off Γ, lacks the crystal's symmetry. For 107 bulk crystals with that warning, the HSE06 gaps were within 0.1 eV of VASP's. Its effect on the slabs is untested.", "warnings": ["Nothing tests how far the two crystals would react in time, or whether this interface could be grown. Other faces, endings or oxygen contents can give very different values."], "substrate": {"formula": "BaSe", "space_group": "Fm-3m", "lattice_lengths_A": [6.609, 6.609, 6.609], "face": "(100)", "cells_in_the_ending": 1, "outer_planes_before_relaxing": "BaSe, BaSe at 3.3 Å", "on_the_relaxed_bare_face": "each element's outermost atom lies at a depth of 0.0 Å for Se and 0.0 Å for Ba", "hse06_gap_eV": 2.67, "r2scan_rvv10_gap_without_spin_orbit_coupling_eV": 2.31, "spin_orbit_coupling_included": true, "bare_ionisation_energy_eV": 4.77, "bare_electron_affinity_eV": 2.1}, "film": {"formula": "NbGa3", "space_group": "I4/mmm", "lattice_lengths_A": [3.779, 3.779, 8.69], "face": "(101)", "cells_in_the_ending": 1, "outer_planes_before_relaxing": "Ga, Ga at 0.9 Å, Nb at 1.7 Å, Ga at 2.6 Å", "on_the_relaxed_bare_face": "each element's outermost atom lies at a depth of 0.0 Å for Ga and 1.7 Å for Nb", "note": "The lattice lengths are the unstrained crystal's, and the bare levels the strained film's.", "bare_work_function_eV": 4.25}, "fit": "5 cells of NbGa₃(101) on 4 of BaSe(100), with [10-1] along [011], in 87.4 Å² and 128 atoms; the film is strained by −1.1% and −1.4% in the plane and +1.1% along its normal", "values": {"electron_barrier_eV": 0.7, "hole_barrier_eV": 1.97, "work_of_separation_J_per_m2": 0.86, "shortest_distance_across_A": 2.47, "interface_dipole_eV": 1.45}, "standard_errors": {}, "definitions": {"electron_barrier_eV": "The substrate's conduction edge less the Fermi level.", "hole_barrier_eV": "The Fermi level less the substrate's valence edge.", "work_of_separation_J_per_m2": "The energy to part the interface into two relaxed slabs, with the film still strained.", "shortest_distance_across_A": "The shortest distance between an atom of the substrate and one of the film.", "interface_dipole_eV": "How far joining raises the film's levels against the substrate's, from where a common vacuum level puts them."}, "search": ["the learned potential PET-MAD, with D3's dispersion, relaxed 32 placings of 2 pairs of endings, and has a work of separation of 0.86 J/m² for this one", "BaSe ends, before relaxing and in one cell of its face, in BaSe, BaSe at 3.3 Å", "NbGa₃ ends, before relaxing and in one cell of its face, in Ga, Ga at 0.9 Å, Nb at 1.7 Å, Ga at 2.6 Å"], "other_endings": ["in the same DFT with NbGa₃ ending in Ga, Nb at 0.9 Å, Ga at 1.7 Å, Ga at 2.6 Å, which ranks 0.11 J/m² behind: electron barrier 0.71 eV, hole barrier 1.96 eV, dipole +1.82 eV and work of separation 0.76 J/m², with a bare work function of 4.63 eV for NbGa₃ and Ga–Se nearest across (its joined cell's furthest atom, of Ga, moved 0.79 Å)"], "bonding": "shortest distance across 2.47 Å (Ga–Se, the film's atom first); contacts within 1.17 times their covalent radii and 0.7 Å of both atoms' shortest: Ga–Se 3.4 per nm² at 2.47–2.57 Å, Ga–Ba 9.2 per nm² at 3.38–3.76 Å", "structure": {"cell_A": [[-9.347, 0.0, 0.0], [-4.673, -9.347, 0.0], [0.0, 0.0, 46.08]], "symbols": "Ba Se Ba Se Ba Se Ba Se Ba Se Ba Se Ba Se Ba Se Ba Se Ba Se Ba Se Ba Se Ba Se Ba Se Ba Se Ba Se Ba Se Ba Se Ba Se Ba Se Ba Se Ba Se Ba Se Ba Se Ga Nb Ga Ga Ga Nb Ga Ga Ga Nb Ga Ga Ga Nb Ga Ga Ga Nb Ga Ga Ga Nb Ga Ga Ga Nb Ga Ga Ga Nb Ga Ga Ga Nb Ga Ga Ga Nb Ga Ga Ga Nb Ga Ga Ga Nb Ga Ga Ga Nb Ga Ga Ga Nb Ga Ga Ga Nb Ga Ga Ga Nb Ga Ga Ga Nb Ga Ga Ga Nb Ga Ga Ga Nb Ga Ga Ga Nb Ga Ga", "substrate_atoms": 48, "positions_from_the_learned_potential_A": [[-7.01, -2.33, 7.02], [-9.35, -4.67, 7.0], [-9.34, -4.67, 10.25], [-7.01, -2.33, 10.26], [-7.01, -2.34, 13.57], [-9.35, -4.67, 13.57], [-9.35, -4.67, 16.88], [-7.01, -2.34, 16.88], [-7.0, -2.34, 20.1], [-9.35, -4.68, 20.2], [-9.3, -4.62, 23.54], [-7.02, -2.34, 23.22], [-2.33, -2.33, 7.02], [-4.67, -4.67, 7.0], [-4.67, -4.67, 10.25], [-2.34, -2.33, 10.26], [-2.34, -2.34, 13.57], [-4.67, -4.67, 13.57], [-4.67, -4.67, 16.88], [-2.34, -2.34, 16.88], [-2.35, -2.34, 20.16], [-4.67, -4.69, 20.23], [-4.79, -4.68, 23.6], [-2.38, -2.35, 23.42], [-7.01, -7.01, 7.02], [-9.35, -9.34, 7.0], [-9.34, -9.34, 10.25], [-7.01, -7.0, 10.26], [-7.01, -7.01, 13.57], [-4.67, 0.0, 13.57], [-4.67, 0.0, 16.88], [-7.01, -7.01, 16.88], [-7.01, -7.03, 20.16], [-9.34, -9.34, 20.23], [-4.78, -0.01, 23.61], [-7.02, -7.17, 23.43], [-11.68, -7.01, 7.02], [-4.67, -9.34, 7.0], [-14.02, -9.34, 10.25], [-11.68, -7.0, 10.26], [-11.68, -7.01, 13.57], [0.0, 0.0, 13.57], [0.0, 0.0, 16.88], [-11.68, -7.01, 16.88], [-11.69, -7.0, 20.17], [-4.68, -9.34, 20.2], [-9.31, -0.08, 23.53], [-11.7, -6.87, 23.43], [-12.45, -7.99, 39.08], [-5.93, -7.99, 38.13], [-8.69, -0.51, 37.52], [-2.07, -0.51, 36.47], [-4.69, -7.99, 35.62], [-7.37, -0.51, 34.68], [-0.74, -0.51, 33.85], [-12.79, -7.99, 32.97], [-6.16, -7.99, 32.1], [-8.88, -0.51, 31.21], [-2.22, -0.51, 30.35], [-4.94, -7.98, 29.43], [-7.66, -0.5, 28.67], [-1.03, -0.48, 27.67], [-13.2, -7.91, 26.82], [-6.78, -7.88, 25.95], [-7.78, -6.12, 39.08], [-10.61, -6.12, 38.13], [-8.69, -7.99, 37.52], [-11.41, -7.99, 36.47], [-9.36, -6.12, 35.62], [-7.37, -7.99, 34.68], [-10.08, -7.99, 33.85], [-8.12, -6.12, 32.97], [-10.83, -6.12, 32.1], [-8.87, -7.98, 31.23], [-11.57, -7.98, 30.36], [-9.61, -6.12, 29.43], [-7.65, -7.99, 28.62], [-10.38, -8.02, 27.74], [-8.53, -6.18, 26.82], [-11.43, -6.22, 25.95], [-3.11, -4.25, 39.08], [-5.93, -4.25, 38.13], [-4.01, -6.12, 37.52], [-6.74, -6.12, 36.47], [-4.69, -4.25, 35.62], [-12.05, -6.12, 34.68], [-5.41, -6.12, 33.85], [-3.44, -4.25, 32.97], [-6.16, -4.25, 32.1], [-4.2, -6.12, 31.23], [-6.9, -6.12, 30.36], [-4.91, -4.24, 29.47], [-12.32, -6.11, 28.61], [-5.71, -6.08, 27.75], [-3.77, -4.25, 26.87], [-7.04, -4.24, 26.15], [-7.78, -2.38, 39.08], [-1.26, -2.38, 38.13], [-8.69, -4.25, 37.52], [-11.41, -4.25, 36.47], [-9.36, -2.38, 35.62], [-7.37, -4.25, 34.68], [-10.08, -4.25, 33.85], [-8.12, -2.38, 32.97], [-1.48, -2.38, 32.1], [-8.88, -4.24, 31.21], [-2.22, -4.25, 30.35], [-9.62, -2.38, 29.4], [-7.67, -4.25, 28.67], [-10.38, -4.27, 27.66], [-8.6, -2.38, 26.76], [-2.13, -2.38, 25.93], [-3.11, -0.51, 39.08], [-5.93, -0.51, 38.13], [-4.01, -2.38, 37.52], [-6.74, -2.38, 36.47], [-4.69, -0.51, 35.62], [-2.7, -2.38, 34.68], [-5.41, -2.38, 33.85], [-3.44, -0.51, 32.97], [-6.16, -0.51, 32.1], [-4.19, -2.38, 31.24], [-6.89, -2.38, 30.35], [-4.91, -0.51, 29.47], [-2.98, -2.38, 28.61], [-5.7, -2.38, 27.75], [-3.77, -0.5, 26.87], [-7.04, -0.53, 26.15]], "relaxed_positions_A": [[-7.01, -2.33, 7.02], [-9.35, -4.67, 7.0], [-9.34, -4.67, 10.25], [-7.01, -2.33, 10.26], [-7.01, -2.34, 13.57], [-9.35, -4.67, 13.57], [-9.35, -4.67, 16.88], [-7.01, -2.34, 16.88], [-6.98, -2.34, 20.09], [-9.32, -4.69, 20.18], [-9.19, -4.63, 23.51], [-6.95, -2.35, 23.17], [-2.33, -2.33, 7.02], [-4.67, -4.67, 7.0], [-4.67, -4.67, 10.25], [-2.34, -2.33, 10.26], [-2.34, -2.34, 13.57], [-4.67, -4.67, 13.57], [-4.67, -4.67, 16.88], [-2.34, -2.34, 16.88], [-2.32, -2.34, 20.17], [-4.64, -4.7, 20.22], [-4.73, -4.65, 23.6], [-2.26, -2.35, 23.44], [-7.01, -7.01, 7.02], [-9.35, -9.34, 7.0], [-9.34, -9.34, 10.25], [-7.01, -7.0, 10.26], [-7.01, -7.01, 13.57], [-4.67, 0.0, 13.57], [-4.67, 0.0, 16.88], [-7.01, -7.01, 16.88], [-6.98, -7.03, 20.18], [-9.31, -9.34, 20.22], [-4.73, -0.05, 23.6], [-6.93, -7.21, 23.47], [-11.68, -7.01, 7.02], [-4.67, -9.34, 7.0], [-14.02, -9.34, 10.25], [-11.68, -7.0, 10.26], [-11.68, -7.01, 13.57], [0.0, 0.0, 13.57], [0.0, 0.0, 16.88], [-11.68, -7.01, 16.88], [-11.66, -7.0, 20.18], [-4.65, -9.34, 20.18], [-9.19, -0.07, 23.51], [-11.59, -6.84, 23.47], [-12.54, -7.99, 39.11], [-6.02, -7.98, 38.16], [-8.77, -0.51, 37.55], [-2.15, -0.51, 36.5], [-4.77, -7.98, 35.65], [-7.46, -0.51, 34.71], [-0.82, -0.5, 33.88], [-12.87, -7.98, 33.0], [-6.24, -7.98, 32.12], [-8.94, -0.51, 31.24], [-2.29, -0.51, 30.37], [-5.01, -7.98, 29.49], [-7.7, -0.5, 28.63], [-1.08, -0.48, 27.68], [-13.2, -7.88, 26.88], [-6.74, -7.9, 25.94], [-7.86, -6.12, 39.11], [-10.69, -6.11, 38.16], [-8.77, -7.99, 37.55], [-11.5, -7.98, 36.5], [-9.44, -6.11, 35.65], [-7.46, -7.98, 34.71], [-10.17, -7.98, 33.88], [-8.2, -6.11, 33.0], [-10.91, -6.11, 32.12], [-8.95, -7.98, 31.26], [-11.64, -7.98, 30.38], [-9.68, -6.11, 29.48], [-7.7, -7.99, 28.64], [-10.4, -7.99, 27.78], [-8.53, -6.2, 26.87], [-11.4, -6.18, 25.94], [-3.19, -4.25, 39.11], [-6.02, -4.24, 38.16], [-4.09, -6.12, 37.55], [-6.82, -6.11, 36.5], [-4.77, -4.24, 35.65], [-12.13, -6.11, 34.71], [-5.49, -6.11, 33.88], [-3.53, -4.24, 33.0], [-6.24, -4.24, 32.12], [-4.27, -6.11, 31.26], [-6.97, -6.11, 30.38], [-5.0, -4.23, 29.51], [-12.38, -6.1, 28.64], [-5.72, -6.1, 27.8], [-3.82, -4.23, 26.91], [-7.01, -4.24, 26.07], [-7.86, -2.38, 39.11], [-1.34, -2.37, 38.16], [-8.77, -4.25, 37.55], [-11.5, -4.24, 36.5], [-9.44, -2.37, 35.65], [-7.46, -4.24, 34.71], [-10.17, -4.24, 33.88], [-8.2, -2.38, 33.0], [-1.57, -2.37, 32.12], [-8.94, -4.24, 31.23], [-2.28, -4.23, 30.37], [-9.68, -2.37, 29.44], [-7.7, -4.24, 28.63], [-10.42, -4.26, 27.68], [-8.6, -2.37, 26.79], [-2.03, -2.37, 25.9], [-3.19, -0.51, 39.11], [-6.02, -0.51, 38.16], [-4.09, -2.38, 37.55], [-6.82, -2.37, 36.5], [-4.77, -0.5, 35.65], [-2.78, -2.37, 34.71], [-5.49, -2.37, 33.88], [-3.53, -0.51, 33.0], [-6.24, -0.5, 32.12], [-4.26, -2.37, 31.27], [-6.97, -2.37, 30.37], [-4.99, -0.51, 29.51], [-3.03, -2.37, 28.61], [-5.71, -2.37, 27.77], [-3.82, -0.51, 26.9], [-7.03, -0.51, 26.07]], "largest_force_eV_per_A": 0.044}, "run_times": ["structure search with the learned potential PET-MAD and D3 (128 atoms): 217 s on 16 vCPUs (AMD EPYC).", "r²SCAN+rVV10 potentials and edges of a bulk crystal in our DFT code (2 atoms): 7 s on 16 vCPUs (Intel Xeon).", "HSE06 band edges of a bulk crystal in our DFT code (2 atoms): 6 s on 16 vCPUs (AMD EPYC).", "r²SCAN+rVV10 relaxation of a slab in our DFT code, 5 runs (48 to 128 atoms): 36 to 456 s each on 16 vCPUs (AMD EPYC).", "r²SCAN+rVV10 single point of a slab in our DFT code, 2 runs (128 atoms): 285 to 307 s each on 60 vCPUs (Intel Xeon).", "r²SCAN+rVV10 single point of a slab in our DFT code, 3 runs (48 to 80 atoms): 91 to 194 s each on 16 vCPUs (AMD EPYC, Intel Xeon)."]}